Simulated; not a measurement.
{"formula": "Rb3LiPtO4", "space_group": "C2/c", "property": "magnetic ground state among collinear orders", "method": {"name": "r²SCAN", "program": "dft", "known_error": "On insulators without a U in our tests, it told rightly whether a magnet has a net moment or is an antiferromagnet in 124 of 135, missed measured ordered moments by 0.4 μB on average, and gave an order to 9 of 22 that really have none. Its competing phases and elements may have used any of our builds. Put on one zero, their energies agreed within 0.13 meV per atom in nine of ten, but about one magnetic run in fifty ended in another state."}, "notes": ["The moments are spins alone, and a site's is that within a sphere whose radius is about 0.4 of its atom's shortest bond.", "A label such as O1 counts that element's sites, in the structure's order.", "The values with spin–orbit coupling rest on a further run, with no atom moved and the spins started along c. All the others leave it out.", "The magnetic orders were compared without spin–orbit coupling, which is strong on Pt, and can change which is lowest."], "caution": "Some of these results are doubtful; see the notes after them.", "values": {"magnetic_order": "antiferromagnetic", "kind_of_order_is_decided_in_this_method": false, "net_moment_μB_per_formula_unit": 0.0, "site_moments_μB": {"Pt": [0.67, -0.67], "O1": [0.35, -0.35], "O2": [0.1, -0.1]}, "with_spin_orbit": {"sizes_of_spin_moments_μB": {"Pt": 0.6, "O": {"from": 0.1, "to": 0.31}}}, "without_it_on_the_same_k_points": {"sizes_of_spin_moments_μB": {"Pt": 0.67, "O": {"from": 0.1, "to": 0.35}}}, "list_of_orders": [{"order": "spins opposed in all of the Pt–Pt pairs at 5.50 Å, half at 5.91 Å and half at 7.44 Å", "energy_meV_per_magnetic_atom": -1.0}, {"order": "spins opposed in all of the Pt–Pt pairs at 5.50 Å, none at 5.91 Å and all at 7.44 Å", "energy_meV_per_magnetic_atom": -0.9}, {"order": "the ground state's order (spins opposed in all of the Pt–Pt pairs at 5.50 Å, all at 5.91 Å and none at 7.44 Å)", "energy_meV_per_magnetic_atom": -0.8}, {"order": "spins opposed in half of the Pt–Pt pairs at 5.50 Å, half at 5.91 Å and none at 7.44 Å", "energy_meV_per_magnetic_atom": -0.2}, {"order": "parallel spins", "energy_meV_per_magnetic_atom": 0}]}, "structure": {"cell": {"a": 10.89, "b": 10.127, "c": 6.081, "beta": 105.13}, "sites": [["Rb", "4e", 0, 0.0921, 0.25], ["Rb", "8f", 0.1607, 0.4089, 0.4838], ["Li", "4e", 0, 0.7738, 0.25], ["Pt", "4c", 0.25, 0.25, 0], ["O", "8f", 0.0931, 0.3223, 0.0202], ["O", "8f", 0.1544, 0.1406, 0.7394]], "relaxed_in": "r²SCAN", "starting_structure": "a guess, made by putting other elements into another crystal's structure, and relaxing or resizing it with learned potentials"}, "ground_state": {"method": "r²SCAN", "program": "dft", "energy_above_hull_meV_per_atom": 0}, "notes_on_the_results": {"notes": ["By their coarse meshes of k-points, the list's energies can be several meV off.", "The magnetic order is undecided, since the lowest states are too close to rank with confidence. One of them has a net moment of 2.0 μB per formula unit, and the values are for another. Spins are opposed in all of the Pt–Pt pairs at 5.50 Å and in all at 5.91 Å. The spins form alternating (110) layers, 3.6 Å apart.", "This is the lowest state found from nine collinear starts. The list's distances and energies, per Pt, are from rougher runs with fewer k-points, on the structure relaxed from parallel spins. With the full k-points, and relaxed only where that promised a gain, this state lies 0.8 meV per Pt below parallel spins. Relaxing this order promised next to no gain, so its structure is the one to which the parallel start relaxed. The order that is lowest in the list has no final run to set against this one, so the pattern of the opposed spins is in doubt. The gap depends on the order: in r²SCAN and on the same k-points, another state, with a net moment of 2.0 μB per formula unit, has a gap that is 0.16 eV narrower. The list leaves out further states, from +0.5 up.", "Without a U, the gap in r²SCAN of a compound with moments on an open d shell can be several times too narrow."]}}